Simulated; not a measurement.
{"material": "P6₃mc CdS(11-20) on Pm-3m K₃OI(110)", "family": "junctions of semiconductors and insulators", "design": {"substrate": "K3OI", "film": "CdS", "fit": 1}, "method": "One abrupt interface between two stoichiometric slabs in vacuum, at 0 K, with the film strained to the substrate. Indices are on the axes of each space group's standard setting. Each crystal was relaxed beforehand in r²SCAN+rVV10 in VASP. The learned potential PET-MAD ranked its faces and endings, and with D3 chose the arrangement, and but for magnetic metals and some other magnets set the film's thinning and inner displacements and each slab's far face, which DFT holds as they are. r²SCAN+rVV10 in our DFT code (PAW, 480 eV, dipole correction) relaxed up to 6 Å on each side of the interface, and the same atoms of each slab alone, for up to three pairs of endings. The values are those of the pair with the highest work of separation less the cost of its two cuts, which is the potential's less what the bare slabs gain in DFT. Band edges are those of the unstrained bulk crystals in HSE06, plus any spin–orbit shift from r²SCAN in VASP, lined up by the atoms' potentials in each slab's middle, and followed to the interface along any field there.", "check_against_measurements": {"summary": "The valence offsets were compared with published measurements on 103 pairs, whatever face was measured, and the conduction offsets on 40, many of them derived from measured gaps. They were 0.91 and 0.93 eV off (root mean square). Half of the valence offsets were within 0.38 eV, but 19 missed by over 1 eV, and the worst by 3.9 eV. Sorted afterwards, those with a face that is said to be made neutral by a partly filled plane, or with a warning of a field, did no better than predicting no change, and those with a gap of over 6 eV were about 1.2 eV off. The work and the dipole are unchecked. About a fifth of the library was added after this comparison: most of its magnets, ordered alloys and semimetals, every crystal of over 24 atoms, and those with Pr, Nd or a noble gas.", "properties": {"valence offset": {"bar": "missed, with a mean error in a change of 0.92 eV, against a bar of 0.35 and 1.76 for predicting no change", "least_change_taken_as_resolved": "0.95 eV"}, "conduction offset": {"bar": "missed, with a mean error in a change of 0.70 eV, against a bar of 0.35 and 1.42 for predicting no change", "least_change_taken_as_resolved": "0.95 eV"}}}, "warnings": ["Nothing tests how far the two crystals would react in time, or whether this interface could be grown. Other faces, endings or oxygen contents can give very different values."], "caution": "Some of these results are doubtful; see the notes after them.", "substrate": {"formula": "K3OI", "space_group": "Pm-3m", "lattice_lengths_A": [5.258, 5.258, 5.258], "face": "(110)", "cells_in_the_ending": 1, "outer_planes_before_relaxing": "K, KOI at 1.9 Å (the cut goes through a plane of K₂, and leaves it partly filled, with K)", "on_the_relaxed_bare_face": "each element's outermost atom lies at a depth of 0.0 Å for K, 1.5 Å for I and 1.6 Å for O", "hse06_gap_eV": 2.36, "r2scan_rvv10_gap_without_spin_orbit_coupling_eV": 1.57, "spin_orbit_coupling_included": true, "bare_ionisation_energy_eV": 2.09, "bare_electron_affinity_eV": -0.26}, "film": {"formula": "CdS", "space_group": "P6_3mc", "lattice_lengths_A": [4.149, 4.149, 6.761], "face": "(11-20)", "cells_in_the_ending": 1, "outer_planes_before_relaxing": "Cd₂S₂, Cd₂S₂ at 2.1 Å", "on_the_relaxed_bare_face": "each element's outermost atom lies at a depth of 0.0 Å for S and 0.6 Å for Cd", "note": "The lattice lengths are the unstrained crystal's, and the bare levels the strained film's.", "hse06_gap_eV": 2.19, "r2scan_rvv10_gap_without_spin_orbit_coupling_eV": 1.59, "spin_orbit_coupling_included": true, "bare_ionisation_energy_eV": 6.73, "bare_electron_affinity_eV": 4.53}, "fit": "3 cells of CdS(11-20) on 4 of K₃OI(110), with [1-100] along [1-10], in 156.4 Å² and 208 atoms; the film is strained by +3.7% and +3.5% in the plane and −3.6% along its normal", "values": {"valence_offset_eV": -1.8, "conduction_offset_eV": -1.96, "work_of_separation_J_per_m2": 0.52, "shortest_distance_across_A": 2.04, "interface_dipole_eV": 2.83, "alignment": "staggered (type II), with the lower conduction edge in CdS and the higher valence edge in K₃OI"}, "standard_errors": {"valence_offset_eV": 0.2, "conduction_offset_eV": 0.2, "interface_dipole_eV": 0.2}, "definitions": {"valence_offset_eV": "The film's valence edge less the substrate's.", "conduction_offset_eV": "The film's conduction edge less the substrate's.", "work_of_separation_J_per_m2": "The energy to part the interface into two relaxed slabs, with the film still strained.", "shortest_distance_across_A": "The shortest distance between an atom of the substrate and one of the film.", "interface_dipole_eV": "How far joining raises the film's levels against the substrate's, from where a common vacuum level puts them.", "standard_errors": "Rough allowances for tied endings, a field in a slab, charge in r²SCAN's bands or a semimetal's gap on the k-mesh. They aren't statistical, and leave out the method's own error."}, "search": ["the learned potential PET-MAD, with D3's dispersion, relaxed 32 placings, and has a work of separation of 0.65 J/m² for this one", "K₃OI ends, before relaxing and in one cell of its face, in K, KOI at 1.9 Å (the cut goes through a plane of K₂, and leaves it partly filled, with K)", "CdS ends, before relaxing and in one cell of its face, in Cd₂S₂, Cd₂S₂ at 2.1 Å"], "other_endings": [], "bonding": "shortest distance across 2.04 Å (Cd–O, the film's atom first); contacts within 1.17 times their covalent radii and 0.7 Å of both atoms' shortest: Cd–O 0.6 per nm² at 2.04 Å, S–K 6.4 per nm² at 3.07–3.51 Å, Cd–K 2.6 per nm² at 3.64–3.93 Å", "structure": {"cell_A": [[0.0, 7.436, 0.0], [-21.033, 0.0, 0.0], [0.0, 0.0, 50.4]], "symbols": "K K O I K K K O I K K K O I K K K O I K K K O I K K K O I K K K O I K K K O I K K K O I K K K O I K K K O I K K K O I K K K O I K K K O I K K K O I K K K O I K K K O I K K K O I K K K O I K K K O I K Cd Cd S S Cd Cd S S Cd Cd S S Cd Cd S S Cd Cd S S Cd Cd S S Cd Cd S S Cd Cd S S Cd Cd S S Cd Cd S S Cd Cd S S Cd Cd S S Cd Cd S S Cd Cd S S Cd Cd S S Cd Cd S S Cd Cd S S Cd Cd S S Cd Cd S S Cd Cd S S Cd Cd S S Cd Cd S S Cd Cd S S Cd Cd S S Cd Cd S S Cd Cd S S Cd Cd S S", "substrate_atoms": 100, "positions_from_the_learned_potential_A": [[-13.15, 5.53, 7.36], [-15.77, 3.36, 8.92], [-13.15, 3.78, 8.99], [-15.77, 7.2, 8.94], [-13.15, 1.71, 10.61], [-13.15, 5.49, 10.91], [-15.77, 0.0, 12.64], [-13.15, 0.0, 12.64], [-15.77, 3.72, 12.64], [-13.15, 5.58, 14.49], [-13.15, 1.86, 14.49], [-15.77, 3.72, 16.35], [-13.15, 3.72, 16.35], [-15.77, 0.0, 16.35], [-13.15, 1.86, 18.21], [-13.15, 5.58, 18.21], [-15.77, 0.01, 19.97], [-13.13, 0.02, 19.96], [-15.76, 3.68, 19.93], [-13.18, 5.49, 21.73], [-13.18, 1.79, 22.01], [-15.78, 3.24, 23.95], [-13.27, 3.85, 23.61], [-15.79, 7.17, 23.35], [-13.35, 5.76, 25.31], [-7.89, 5.53, 7.36], [-10.52, 3.36, 8.92], [-7.89, 3.78, 8.99], [-10.51, 7.2, 8.94], [-7.89, 1.71, 10.61], [-7.89, 5.49, 10.91], [-10.52, 0.0, 12.64], [-7.89, 0.0, 12.64], [-10.52, 3.72, 12.64], [-7.89, 5.58, 14.49], [-7.89, 1.86, 14.49], [-10.52, 3.72, 16.35], [-7.89, 3.72, 16.35], [-10.52, 0.0, 16.35], [-7.89, 1.86, 18.21], [-7.89, 5.58, 18.21], [-10.52, 7.42, 20.08], [-7.89, 7.4, 20.13], [-10.46, 3.68, 20.05], [-7.96, 5.48, 22.04], [-8.01, 1.73, 22.13], [-10.87, 3.4, 24.31], [-7.98, 3.65, 24.11], [-10.61, 7.22, 23.59], [-7.77, 5.76, 25.83], [-2.63, 5.53, 7.36], [-5.26, 3.36, 8.92], [-2.63, 3.78, 8.99], [-5.26, 7.2, 8.94], [-2.63, 1.71, 10.61], [-2.63, 5.49, 10.91], [-5.26, 0.0, 12.64], [-2.63, 0.0, 12.64], [-5.26, 3.72, 12.64], [-2.63, 5.58, 14.49], [-2.63, 1.86, 14.49], [-5.26, 3.72, 16.35], [-2.63, 3.72, 16.35], [-5.26, 0.0, 16.35], [-2.63, 1.86, 18.21], [-2.63, 5.58, 18.21], [-5.24, 7.43, 20.19], [-2.63, 0.01, 20.04], [-5.31, 3.7, 20.11], [-2.47, 5.55, 21.89], [-2.47, 1.69, 22.22], [-5.04, 3.5, 23.78], [-2.51, 3.8, 23.67], [-5.32, 7.34, 23.84], [-2.74, 5.37, 25.61], [-18.41, 5.53, 7.36], [-21.03, 3.36, 8.92], [-18.41, 3.78, 8.99], [-21.03, 7.2, 8.94], [-18.41, 1.71, 10.61], [-18.41, 5.49, 10.91], [0.0, 0.0, 12.64], [-18.4, 0.0, 12.64], [0.0, 3.72, 12.64], [-18.4, 5.58, 14.49], [-18.4, 1.86, 14.49], [0.0, 3.72, 16.35], [-18.4, 3.72, 16.35], [0.0, 0.0, 16.35], [-18.4, 1.86, 18.21], [-18.4, 5.58, 18.21], [-21.01, 0.01, 20.11], [-18.41, 0.01, 19.96], [-0.01, 3.68, 19.98], [-18.38, 5.48, 21.74], [-18.38, 1.74, 22.04], [-20.88, 3.43, 24.0], [-18.29, 3.79, 23.58], [-20.87, 7.22, 23.7], [-18.21, 5.55, 25.35], [-1.04, 2.99, 42.44], [-4.56, 1.33, 42.44], [-5.71, 3.42, 43.04], [-2.21, 0.9, 43.04], [-1.34, 7.07, 41.04], [-4.84, 4.68, 41.04], [-5.75, 7.08, 40.97], [-2.24, 4.66, 40.96], [-1.34, 3.37, 38.92], [-4.85, 0.94, 38.93], [-5.76, 3.35, 39.0], [-2.26, 0.97, 38.99], [-1.39, 7.09, 36.98], [-4.9, 4.66, 36.98], [-5.8, 7.06, 36.98], [-2.3, 4.69, 36.98], [-1.39, 3.38, 34.98], [-4.9, 0.94, 34.98], [-5.8, 3.35, 34.98], [-2.3, 0.97, 34.98], [-1.39, 7.09, 32.98], [-4.9, 4.66, 32.98], [-5.8, 7.06, 32.98], [-2.3, 4.69, 32.98], [-1.37, 3.36, 31.08], [-4.85, 0.92, 31.04], [-5.76, 3.32, 30.97], [-2.25, 0.95, 30.94], [-1.29, 7.01, 29.0], [-4.92, 4.62, 28.99], [-5.69, 7.07, 28.94], [-2.25, 4.63, 28.96], [-1.05, 2.83, 27.69], [-4.51, 1.3, 27.47], [-5.53, 3.44, 26.83], [-2.15, 0.79, 26.93], [-8.05, 2.99, 42.44], [-11.57, 1.33, 42.44], [-12.72, 3.42, 43.04], [-9.22, 0.9, 43.04], [-8.35, 7.07, 41.04], [-11.85, 4.68, 41.04], [-12.76, 7.08, 40.97], [-9.25, 4.66, 40.96], [-8.35, 3.37, 38.92], [-11.86, 0.94, 38.93], [-12.78, 3.35, 39.0], [-9.27, 0.97, 38.99], [-8.4, 7.09, 36.98], [-11.91, 4.66, 36.98], [-12.81, 7.06, 36.98], [-9.31, 4.69, 36.98], [-8.4, 3.38, 34.98], [-11.91, 0.94, 34.98], [-12.81, 3.35, 34.98], [-9.31, 0.97, 34.98], [-8.4, 7.09, 32.98], [-11.91, 4.66, 32.98], [-12.81, 7.06, 32.98], [-9.31, 4.69, 32.98], [-8.37, 3.48, 30.92], [-11.86, 0.95, 31.08], [-12.77, 3.36, 30.95], [-9.29, 1.05, 31.02], [-8.3, 7.09, 29.18], [-11.57, 4.72, 29.1], [-12.69, 7.06, 28.95], [-9.08, 4.71, 28.82], [-7.79, 2.55, 25.84], [-11.34, 1.31, 27.66], [-12.55, 3.38, 27.12], [-9.04, 0.84, 27.03], [-15.06, 2.99, 42.44], [-18.58, 1.33, 42.44], [-19.73, 3.42, 43.04], [-16.23, 0.9, 43.04], [-15.36, 7.07, 41.04], [-18.86, 4.68, 41.04], [-19.77, 7.08, 40.97], [-16.26, 4.66, 40.96], [-15.36, 3.37, 38.92], [-18.87, 0.94, 38.93], [-19.79, 3.35, 39.0], [-16.28, 0.97, 38.99], [-15.41, 7.09, 36.98], [-18.92, 4.66, 36.98], [-19.82, 7.06, 36.98], [-16.32, 4.69, 36.98], [-15.41, 3.38, 34.98], [-18.92, 0.94, 34.98], [-19.82, 3.35, 34.98], [-16.32, 0.97, 34.98], [-15.41, 7.09, 32.98], [-18.92, 4.66, 32.98], [-19.82, 7.06, 32.98], [-16.32, 4.69, 32.98], [-15.34, 3.39, 31.08], [-18.85, 0.92, 31.06], [-19.8, 3.31, 30.99], [-16.27, 0.99, 30.95], [-15.28, 7.07, 29.02], [-18.84, 4.67, 29.08], [-19.71, 7.08, 28.95], [-16.23, 4.68, 28.95], [-14.88, 2.92, 27.74], [-18.47, 1.37, 27.58], [-19.77, 3.39, 27.06], [-16.13, 0.94, 26.97]], "relaxed_positions_A": [[-13.15, 5.53, 7.36], [-15.77, 3.36, 8.92], [-13.15, 3.78, 8.99], [-15.77, 7.2, 8.94], [-13.15, 1.71, 10.61], [-13.15, 5.49, 10.91], [-15.77, 0.0, 12.64], [-13.15, 0.0, 12.64], [-15.77, 3.72, 12.64], [-13.15, 5.58, 14.49], [-13.15, 1.86, 14.49], [-15.77, 3.72, 16.35], [-13.15, 3.72, 16.35], [-15.77, 0.0, 16.35], [-13.15, 1.86, 18.21], [-13.15, 5.58, 18.21], [-15.78, 0.01, 19.96], [-13.13, 0.03, 19.98], [-15.77, 3.67, 19.96], [-13.19, 5.51, 21.72], [-13.19, 1.79, 21.99], [-15.78, 3.25, 23.87], [-13.28, 3.88, 23.6], [-15.79, 7.2, 23.35], [-13.37, 5.77, 25.27], [-7.89, 5.53, 7.36], [-10.52, 3.36, 8.92], [-7.89, 3.78, 8.99], [-10.51, 7.2, 8.94], [-7.89, 1.71, 10.61], [-7.89, 5.49, 10.91], [-10.52, 0.0, 12.64], [-7.89, 0.0, 12.64], [-10.52, 3.72, 12.64], [-7.89, 5.58, 14.49], [-7.89, 1.86, 14.49], [-10.52, 3.72, 16.35], [-7.89, 3.72, 16.35], [-10.52, 0.0, 16.35], [-7.89, 1.86, 18.21], [-7.89, 5.58, 18.21], [-10.52, 7.42, 20.07], [-7.88, 7.39, 20.18], [-10.47, 3.67, 20.09], [-7.97, 5.5, 22.01], [-7.99, 1.74, 22.08], [-10.88, 3.43, 24.21], [-7.98, 3.66, 24.11], [-10.61, 7.24, 23.63], [-7.82, 5.73, 25.8], [-2.63, 5.53, 7.36], [-5.26, 3.36, 8.92], [-2.63, 3.78, 8.99], [-5.26, 7.2, 8.94], [-2.63, 1.71, 10.61], [-2.63, 5.49, 10.91], [-5.26, 0.0, 12.64], [-2.63, 0.0, 12.64], [-5.26, 3.72, 12.64], [-2.63, 5.58, 14.49], [-2.63, 1.86, 14.49], [-5.26, 3.72, 16.35], [-2.63, 3.72, 16.35], [-5.26, 0.0, 16.35], [-2.63, 1.86, 18.21], [-2.63, 5.58, 18.21], [-5.25, 7.44, 20.19], [-2.63, 0.02, 20.08], [-5.32, 3.69, 20.15], [-2.45, 5.54, 21.88], [-2.48, 1.7, 22.22], [-5.04, 3.54, 23.77], [-2.52, 3.82, 23.7], [-5.35, 7.39, 23.99], [-2.73, 5.4, 25.58], [-18.41, 5.53, 7.36], [-21.03, 3.36, 8.92], [-18.41, 3.78, 8.99], [-21.03, 7.2, 8.94], [-18.41, 1.71, 10.61], [-18.41, 5.49, 10.91], [0.0, 0.0, 12.64], [-18.4, 0.0, 12.64], [0.0, 3.72, 12.64], [-18.4, 5.58, 14.49], [-18.4, 1.86, 14.49], [0.0, 3.72, 16.35], [-18.4, 3.72, 16.35], [0.0, 0.0, 16.35], [-18.4, 1.86, 18.21], [-18.4, 5.58, 18.21], [-21.02, 0.02, 20.09], [-18.41, 0.01, 19.98], [0.0, 3.67, 20.01], [-18.38, 5.49, 21.74], [-18.39, 1.74, 22.02], [-20.89, 3.46, 23.95], [-18.29, 3.8, 23.58], [-20.87, 7.23, 23.73], [-18.2, 5.55, 25.32], [-1.0, 2.98, 42.46], [-4.52, 1.33, 42.46], [-5.67, 3.42, 43.06], [-2.17, 0.9, 43.06], [-1.3, 7.07, 41.06], [-4.8, 4.68, 41.06], [-5.71, 7.08, 40.99], [-2.2, 4.66, 40.98], [-1.3, 3.37, 38.94], [-4.81, 0.94, 38.95], [-5.73, 3.35, 39.02], [-2.22, 0.96, 39.01], [-1.35, 7.09, 37.0], [-4.86, 4.66, 37.0], [-5.76, 7.06, 37.0], [-2.26, 4.69, 37.0], [-1.35, 3.37, 35.0], [-4.86, 0.94, 35.0], [-5.76, 3.34, 35.0], [-2.26, 0.97, 35.0], [-1.35, 7.09, 33.0], [-4.86, 4.66, 33.0], [-5.76, 7.06, 33.0], [-2.26, 4.69, 33.0], [-1.34, 3.37, 31.05], [-4.82, 0.91, 31.02], [-5.75, 3.32, 31.01], [-2.23, 0.95, 30.97], [-1.29, 7.02, 29.0], [-4.91, 4.6, 28.99], [-5.67, 7.06, 28.94], [-2.26, 4.63, 28.97], [-1.1, 2.85, 27.61], [-4.55, 1.26, 27.35], [-5.54, 3.44, 26.84], [-2.16, 0.77, 26.94], [-8.01, 2.98, 42.46], [-11.53, 1.33, 42.46], [-12.68, 3.42, 43.06], [-9.18, 0.9, 43.06], [-8.31, 7.07, 41.06], [-11.82, 4.68, 41.06], [-12.72, 7.08, 40.99], [-9.21, 4.66, 40.98], [-8.31, 3.37, 38.94], [-11.82, 0.94, 38.95], [-12.74, 3.35, 39.02], [-9.24, 0.96, 39.01], [-8.36, 7.09, 37.0], [-11.87, 4.66, 37.0], [-12.77, 7.06, 37.0], [-9.27, 4.69, 37.0], [-8.36, 3.37, 35.0], [-11.87, 0.94, 35.0], [-12.77, 3.34, 35.0], [-9.27, 0.97, 35.0], [-8.36, 7.09, 33.0], [-11.87, 4.66, 33.0], [-12.77, 7.06, 33.0], [-9.27, 4.69, 33.0], [-8.35, 3.47, 30.91], [-11.85, 0.95, 31.05], [-12.75, 3.36, 30.98], [-9.27, 1.05, 31.06], [-8.26, 7.1, 29.2], [-11.58, 4.72, 29.1], [-12.69, 7.07, 28.96], [-9.08, 4.73, 28.85], [-7.82, 2.53, 25.8], [-11.34, 1.3, 27.62], [-12.54, 3.39, 27.11], [-9.03, 0.83, 27.06], [-15.02, 2.98, 42.46], [-18.54, 1.33, 42.46], [-19.69, 3.42, 43.06], [-16.19, 0.9, 43.06], [-15.32, 7.07, 41.06], [-18.83, 4.68, 41.06], [-19.73, 7.08, 40.99], [-16.22, 4.66, 40.98], [-15.32, 3.37, 38.94], [-18.83, 0.94, 38.95], [-19.75, 3.35, 39.02], [-16.25, 0.96, 39.01], [-15.37, 7.09, 37.0], [-18.88, 4.66, 37.0], [-19.78, 7.06, 37.0], [-16.28, 4.69, 37.0], [-15.37, 3.37, 35.0], [-18.88, 0.94, 35.0], [-19.78, 3.34, 35.0], [-16.28, 0.97, 35.0], [-15.37, 7.09, 33.0], [-18.88, 4.66, 33.0], [-19.78, 7.06, 33.0], [-16.28, 4.69, 33.0], [-15.33, 3.4, 31.04], [-18.84, 0.91, 31.03], [-19.78, 3.32, 31.02], [-16.25, 0.98, 30.98], [-15.29, 7.07, 29.02], [-18.84, 4.67, 29.07], [-19.71, 7.08, 28.94], [-16.23, 4.67, 28.93], [-14.88, 2.91, 27.68], [-18.51, 1.37, 27.49], [-19.79, 3.42, 27.05], [-16.14, 0.9, 26.97]], "largest_force_eV_per_A": 0.033}, "notes_on_the_results": {"warnings": ["Alone, the slab of K₃OI has states deep in its gap, as a face that isn't fully reconstructed does. Its bare levels, the dipole and the work may therefore be far from a real surface's, and so may the line-up where the crystals hardly bond.", "The slab of CdS carries a field, by which its levels are put 0.17 eV lower at the interface than in its middle. The values are less sure for that.", "In r²SCAN's narrower gaps the two crystals' bands overlap, so charge that passes between them may make the offsets too small.", "The joined cell has rearranged, moving an atom of Cd in CdS by 1.6 Å, and another search could end elsewhere."]}, "run_times": ["structure search with the learned potential PET-MAD and D3 (208 atoms): 404 s on 16 vCPUs (AMD EPYC).", "r²SCAN+rVV10 potentials and edges of a bulk crystal in our DFT code, 2 runs (4 to 5 atoms): 5 to 9 s each on 16 vCPUs (AMD EPYC, Intel Xeon).", "HSE06 band edges of a bulk crystal in our DFT code, 2 runs (4 to 5 atoms): 16 to 23 s each on 16 vCPUs (Intel Xeon).", "r²SCAN+rVV10 relaxation of a slab in our DFT code, 3 runs (100 to 208 atoms): 60 to 1,604 s each on 16 vCPUs (AMD EPYC).", "r²SCAN+rVV10 single point of a slab in our DFT code (208 atoms): 367 s on 60 vCPUs (AMD EPYC).", "r²SCAN+rVV10 single point of a slab in our DFT code, 2 runs (100 to 108 atoms): 141 to 201 s each on 16 vCPUs (AMD EPYC, Intel Xeon)."]}